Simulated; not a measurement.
{"series": "The size of Hf on a site of Al in crystals with a gap, at the charge +1", "what_changes": "the host", "about": "These values are gathered from the members' own records, and the series may have further members that aren't given here. A pair of members is compared in the methods that have both. The methods disagree on it if two put it in opposite orders, each by more than any stated margin, and it's otherwise too close to tell if one is within that margin. Signs are counted likewise. A percentage is null where the mean size is within the margin. Agreement between methods doesn't show that they're right.", "quantities": [{"quantity": "the relaxation volume with the Fermi level tied to the conduction band's edge, in Å³", "methods_and_checks": ["Plane-wave PAW DFT, from supercells' stresses, with each method on its own lattice. Against measurements, and as a share of their mean size, HSE06 missed the volumes of 12 dopants in Si, Ge, GaAs and diamond by 20% on average, the pressure shifts of 16 levels in Si, Ge, GaAs and InP by 19%, and the traceless dipoles of 6 defects in Si and diamond by 26%, with every clear sign right. Most of those levels' shifts are largely the band's own. No other host was checked, and so no oxide or nitride."], "members": [{"member": "rhombohedral LaAlO3", "HSE06": 14.6, "DD-r²SCAN": 14.7, "r²SCAN": 14.9}, {"member": "wurtzite AlN", "HSE06": 14.9, "DD-r²SCAN": 14.9, "r²SCAN": 14.7}, {"member": "α-Al2O3", "HSE06": 18.5, "DD-r²SCAN": 18.2, "r²SCAN": 18.2}, {"member": "θ-Al2O3", "HSE06": 18.4, "DD-r²SCAN": 18.3, "r²SCAN": 18.0}], "agreement": {"margin": 0.7, "all methods": {"on_each_member's_sign": {"agree": 4, "disagree": 0}, "on_each_pair's_order": {"agree": 4, "disagree": 0, "too_close_to_tell": 2}}, "DD-r²SCAN against HSE06": {"on_each_member's_sign": {"agree": 4, "disagree": 0}, "on_each_pair's_order": {"agree": 4, "disagree": 0, "too_close_to_tell": 2}, "mean_difference": -0.075, "mean_absolute_difference_as_percent_of_the_mean_size": 0.8, "mean_absolute_difference_in_changes_between_members_as_percent_of_their_mean_size": 8.6}, "r²SCAN against HSE06": {"on_each_member's_sign": {"agree": 4, "disagree": 0}, "on_each_pair's_order": {"agree": 4, "disagree": 0, "too_close_to_tell": 2}, "mean_difference": -0.15, "mean_absolute_difference_as_percent_of_the_mean_size": 1.8, "mean_absolute_difference_in_changes_between_members_as_percent_of_their_mean_size": 14.5}}}]}